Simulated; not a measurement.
{"series": "Adsorption of the hydrides of Si, P, S and Cl on hydroxylated β-Ga₂O₃(010), with 5.8 terminal OH and 5.8 bridging OH per nm², beyond DFT", "what_changes": "the element", "about": "These values are gathered from the members' own records, and the series may have further members that aren't given here. A pair of members is compared in the methods that have both. The methods disagree on it if two put it in opposite orders, each by more than any stated margin, and it's otherwise too close to tell if one is within that margin. Signs are counted likewise. A percentage is null where the mean size is within the margin. Agreement between methods doesn't show that they're right.", "quantities": [{"quantity": "adsorption energy, in eV", "methods_and_checks": ["Plane-wave PAW DFT, with one adsorbate in a periodic slab's cell. A learned potential proposed the poses, r²SCAN+rVV10 relaxed the best, and the other functionals took its lowest structure, which they relaxed again on metals and left as it was elsewhere, so another form may be lower in them. Each value is for the lowest structure found in which the adsorbate stays whole, counted from the clean slab and the free adsorbate, and is negative for binding. A member that reacted in every start, or in effect in its lowest structure, is missing. Reactions weren't searched for and no barrier was calculated, so a member with no remark on a lower product may be only metastable too. Members can also differ in their cell, as each one's coverage shows, and unlike surfaces in their slab's thickness and in how fully they're ended. The methods beyond DFT are single points on r²SCAN+rVV10's structures. The RPA takes the whole slab and PBEsol's orbitals, and rSE adds renormalised single excitations. A CCSD(T)-corrected value is RPA+rSE's on the slab, or failing that r²SCAN+rVV10's, plus CCSD(T)'s difference from it on a capped cluster."], "members": [{"member": "SiH4", "note": "0.7 per nm²; no bond to the surface; counted from a metastable form of the clean slab; in r²SCAN+rVV10 its class is unchecked against measurements; in RPA+rSE its class is unchecked against measurements", "RPA+rSE": -0.32, "RPA": -0.18, "r²SCAN+rVV10": -0.35, "rev-vdW-DF2": -0.26, "RPBE-D3": -0.27, "HSE06-D3": -0.37, "ωB97M-V": -0.37}, {"member": "H2S", "note": "0.7 per nm²; S partly bonded to the surface's Ga at 2.69 Å, hydrogen-bonded; counted from a metastable form of the clean slab; in r²SCAN+rVV10 its class is unchecked against measurements; in RPA+rSE its class is unchecked against measurements", "RPA+rSE": -0.56, "RPA": -0.37, "r²SCAN+rVV10": -0.62, "rev-vdW-DF2": -0.51, "RPBE-D3": -0.52, "HSE06-D3": -0.59, "ωB97M-V": -0.52}, {"member": "HCl", "note": "0.7 per nm²; hydrogen-bonded; counted from a metastable form of the clean slab; the search also met a lower product of a reaction, at -1.44 eV in r²SCAN+rVV10; in r²SCAN+rVV10 its class is unchecked against measurements; in RPA+rSE its class is unchecked against measurements", "RPA+rSE": -0.39, "RPA": -0.31, "r²SCAN+rVV10": -0.54, "rev-vdW-DF2": -0.48, "RPBE-D3": -0.48, "HSE06-D3": -0.53, "ωB97M-V": -0.41}], "agreement": {"margin": 0.05, "all methods": {"on_each_member's_sign": {"agree": 3, "disagree": 0}, "on_each_pair's_order": {"agree": 1, "disagree": 0, "too_close_to_tell": 2}}, "RPA against RPA+rSE": {"on_each_member's_sign": {"agree": 3, "disagree": 0}, "on_each_pair's_order": {"agree": 3, "disagree": 0}, "mean_difference": 0.137, "mean_absolute_difference_as_percent_of_the_mean_size": 32.3, "mean_absolute_difference_in_changes_between_members_as_percent_of_their_mean_size": 45.8}, "r²SCAN+rVV10 against RPA+rSE": {"on_each_member's_sign": {"agree": 3, "disagree": 0}, "on_each_pair's_order": {"agree": 3, "disagree": 0}, "mean_difference": -0.08, "mean_absolute_difference_as_percent_of_the_mean_size": 18.9, "mean_absolute_difference_in_changes_between_members_as_percent_of_their_mean_size": 50.0}, "rev-vdW-DF2 against RPA+rSE": {"on_each_member's_sign": {"agree": 3, "disagree": 0}, "on_each_pair's_order": {"agree": 2, "disagree": 0, "too_close_to_tell": 1}, "mean_difference": 0.00667, "mean_absolute_difference_as_percent_of_the_mean_size": 15.7, "mean_absolute_difference_in_changes_between_members_as_percent_of_their_mean_size": 62.5}, "RPBE-D3 against RPA+rSE": {"on_each_member's_sign": {"agree": 3, "disagree": 0}, "on_each_pair's_order": {"agree": 2, "disagree": 0, "too_close_to_tell": 1}, "mean_difference": 0.0, "mean_absolute_difference_as_percent_of_the_mean_size": 14.2, "mean_absolute_difference_in_changes_between_members_as_percent_of_their_mean_size": 58.3}, "HSE06-D3 against RPA+rSE": {"on_each_member's_sign": {"agree": 3, "disagree": 0}, "on_each_pair's_order": {"agree": 3, "disagree": 0}, "mean_difference": -0.0733, "mean_absolute_difference_as_percent_of_the_mean_size": 17.3, "mean_absolute_difference_in_changes_between_members_as_percent_of_their_mean_size": 45.8}, "ωB97M-V against RPA+rSE": {"on_each_member's_sign": {"agree": 3, "disagree": 0}, "on_each_pair's_order": {"agree": 2, "disagree": 0, "too_close_to_tell": 1}, "mean_difference": -0.01, "mean_absolute_difference_as_percent_of_the_mean_size": 8.7, "mean_absolute_difference_in_changes_between_members_as_percent_of_their_mean_size": 37.5}}}]}